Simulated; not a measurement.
{"series": "Wet etching by F⁻, with 3 further water molecules: B⁻–OSiH₃, with OH or F on the centre", "what_changes": "the number of F groups on the centre", "about": "These values are gathered from the members' own records, and the series may have further members that aren't given here. A pair of members is compared in the methods that have both. The methods disagree on it if two put it in opposite orders, each by more than any stated margin, and it's otherwise too close to tell if one is within that margin. Signs are counted likewise. A percentage is null where the mean size is within the margin. Agreement between methods doesn't show that they're right.", "quantities": [{"quantity": "the free-energy barrier at 25 °C, in kJ/mol, as the largest rise from the separate reactants, their complex or an intermediate", "methods_and_checks": ["Each cluster is a free molecule, whose name gives the bond that breaks after a dash, or as atoms 1 and 2 of its SMILES, and one step's rate isn't a film's etch rate. The functionals' values are def2-TZVPD single points by PySCF 2.15.1, in SMD water unless another continuum is named, on B3LYP-D4's structures, which a learned potential proposed, and with B3LYP-D4's vibrations. Any CCSD(T) is Psi4 1.11's DLPNO, with MP2's correction to the basis limit and ωB97M-V's solvation. The separate reactants are the cluster alone, and the etchant with its waters, each at 1 mol/L but for water, which is pure. Every method's barrier is along the path whose top is the lowest found by ωB97M-V, though it may start from a minimum beside that path, and every method's highest free energy is on that same path, which needn't be the lowest by the other methods. These calculations missed their check against measurements. ωB97M-V's barriers are 13 kJ/mol (17%) off on average for molecules in water, and order 49 of 53 clearly different pairs rightly, but its differences are about as far off as the measured ones are large. Against films' etch rates it's 27 kJ/mol (30%) off for Si, Ge and their compounds, and 44 (54%) too low for metals' oxides. It orders only 24 of 35 clear pairs of films rightly, and wrongly makes nitride faster than silica in dilute HF, and Ge slower than Si in H₂O₂."], "members": [{"member": "[B(OH)₃–OSiH₃]⁻", "note": "Dissociative. Its record lists a doubt.", "ωB97M-V": 60.9, "PBE0-D3(BJ)": 58.0, "r²SCAN-D4": 47.3, "LC-ωPBE-D3(BJ)": 72.8, "CCSD(T)": 67.7, "ωB97M-V in C-PCM": 54.6}, {"member": "[B(OH)F₂–OSiH₃]⁻", "note": "Dissociative. Its record lists a doubt.", "ωB97M-V": 130.9, "PBE0-D3(BJ)": 121.2, "r²SCAN-D4": 111.9, "LC-ωPBE-D3(BJ)": 138.6, "CCSD(T)": 133.8, "ωB97M-V in C-PCM": 132.6}], "agreement": {"margin": 4.0, "all methods": {"on_each_member's_sign": {"agree": 2, "disagree": 0}, "on_each_pair's_order": {"agree": 1, "disagree": 0}}, "PBE0-D3(BJ) against ωB97M-V": {"on_each_member's_sign": {"agree": 2, "disagree": 0}, "on_each_pair's_order": {"agree": 1, "disagree": 0}, "mean_difference": -6.3, "mean_absolute_difference_as_percent_of_the_mean_size": 6.6, "mean_absolute_difference_in_changes_between_members_as_percent_of_their_mean_size": 9.7}, "r²SCAN-D4 against ωB97M-V": {"on_each_member's_sign": {"agree": 2, "disagree": 0}, "on_each_pair's_order": {"agree": 1, "disagree": 0}, "mean_difference": -16.3, "mean_absolute_difference_as_percent_of_the_mean_size": 17.0, "mean_absolute_difference_in_changes_between_members_as_percent_of_their_mean_size": 7.7}, "LC-ωPBE-D3(BJ) against ωB97M-V": {"on_each_member's_sign": {"agree": 2, "disagree": 0}, "on_each_pair's_order": {"agree": 1, "disagree": 0}, "mean_difference": 9.8, "mean_absolute_difference_as_percent_of_the_mean_size": 10.2, "mean_absolute_difference_in_changes_between_members_as_percent_of_their_mean_size": 6.0}, "CCSD(T) against ωB97M-V": {"on_each_member's_sign": {"agree": 2, "disagree": 0}, "on_each_pair's_order": {"agree": 1, "disagree": 0}, "mean_difference": 4.85, "mean_absolute_difference_as_percent_of_the_mean_size": 5.1, "mean_absolute_difference_in_changes_between_members_as_percent_of_their_mean_size": 5.6}, "ωB97M-V in C-PCM against ωB97M-V": {"on_each_member's_sign": {"agree": 2, "disagree": 0}, "on_each_pair's_order": {"agree": 1, "disagree": 0}, "mean_difference": -2.3, "mean_absolute_difference_as_percent_of_the_mean_size": 4.2, "mean_absolute_difference_in_changes_between_members_as_percent_of_their_mean_size": 11.4}}}, {"quantity": "the path's highest free energy above the separate reactants at 25 °C, in kJ/mol", "methods_and_checks": ["Each cluster is a free molecule, whose name gives the bond that breaks after a dash, or as atoms 1 and 2 of its SMILES, and one step's rate isn't a film's etch rate. The functionals' values are def2-TZVPD single points by PySCF 2.15.1, in SMD water unless another continuum is named, on B3LYP-D4's structures, which a learned potential proposed, and with B3LYP-D4's vibrations. Any CCSD(T) is Psi4 1.11's DLPNO, with MP2's correction to the basis limit and ωB97M-V's solvation. The separate reactants are the cluster alone, and the etchant with its waters, each at 1 mol/L but for water, which is pure. Every method's barrier is along the path whose top is the lowest found by ωB97M-V, though it may start from a minimum beside that path, and every method's highest free energy is on that same path, which needn't be the lowest by the other methods. These calculations missed their check against measurements. ωB97M-V's barriers are 13 kJ/mol (17%) off on average for molecules in water, and order 49 of 53 clearly different pairs rightly, but its differences are about as far off as the measured ones are large. Against films' etch rates it's 27 kJ/mol (30%) off for Si, Ge and their compounds, and 44 (54%) too low for metals' oxides. It orders only 24 of 35 clear pairs of films rightly, and wrongly makes nitride faster than silica in dilute HF, and Ge slower than Si in H₂O₂."], "members": [{"member": "[B(OH)₃–OSiH₃]⁻", "ωB97M-V": 60.9, "PBE0-D3(BJ)": 58.0, "r²SCAN-D4": 47.3, "LC-ωPBE-D3(BJ)": 72.8, "CCSD(T)": 67.7, "ωB97M-V in C-PCM": 54.6}, {"member": "[B(OH)F₂–OSiH₃]⁻", "ωB97M-V": 130.9, "PBE0-D3(BJ)": 121.2, "r²SCAN-D4": 111.9, "LC-ωPBE-D3(BJ)": 138.6, "CCSD(T)": 133.8, "ωB97M-V in C-PCM": 132.6}], "agreement": {"margin": 4.0, "all methods": {"on_each_member's_sign": {"agree": 2, "disagree": 0}, "on_each_pair's_order": {"agree": 1, "disagree": 0}}, "PBE0-D3(BJ) against ωB97M-V": {"on_each_member's_sign": {"agree": 2, "disagree": 0}, "on_each_pair's_order": {"agree": 1, "disagree": 0}, "mean_difference": -6.3, "mean_absolute_difference_as_percent_of_the_mean_size": 6.6, "mean_absolute_difference_in_changes_between_members_as_percent_of_their_mean_size": 9.7}, "r²SCAN-D4 against ωB97M-V": {"on_each_member's_sign": {"agree": 2, "disagree": 0}, "on_each_pair's_order": {"agree": 1, "disagree": 0}, "mean_difference": -16.3, "mean_absolute_difference_as_percent_of_the_mean_size": 17.0, "mean_absolute_difference_in_changes_between_members_as_percent_of_their_mean_size": 7.7}, "LC-ωPBE-D3(BJ) against ωB97M-V": {"on_each_member's_sign": {"agree": 2, "disagree": 0}, "on_each_pair's_order": {"agree": 1, "disagree": 0}, "mean_difference": 9.8, "mean_absolute_difference_as_percent_of_the_mean_size": 10.2, "mean_absolute_difference_in_changes_between_members_as_percent_of_their_mean_size": 6.0}, "CCSD(T) against ωB97M-V": {"on_each_member's_sign": {"agree": 2, "disagree": 0}, "on_each_pair's_order": {"agree": 1, "disagree": 0}, "mean_difference": 4.85, "mean_absolute_difference_as_percent_of_the_mean_size": 5.1, "mean_absolute_difference_in_changes_between_members_as_percent_of_their_mean_size": 5.6}, "ωB97M-V in C-PCM against ωB97M-V": {"on_each_member's_sign": {"agree": 2, "disagree": 0}, "on_each_pair's_order": {"agree": 1, "disagree": 0}, "mean_difference": -2.3, "mean_absolute_difference_as_percent_of_the_mean_size": 4.2, "mean_absolute_difference_in_changes_between_members_as_percent_of_their_mean_size": 11.4}}}]}